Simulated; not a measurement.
{"series": "Adsorption of the methylaluminium chlorides on Si(111), with one CH₃ on each top Si atom, beyond DFT", "what_changes": "the number of Cl", "about": "These values are gathered from the members' own records, and the series may have further members that aren't given here. A pair of members is compared in the methods that have both. The methods disagree on it if two put it in opposite orders, each by more than any stated margin, and it's otherwise too close to tell if one is within that margin. Signs are counted likewise. A percentage is null where the mean size is within the margin. Agreement between methods doesn't show that they're right.", "quantities": [{"quantity": "adsorption energy, in eV", "methods_and_checks": ["Plane-wave PAW DFT, with one adsorbate in a periodic slab's cell. A learned potential proposed the poses, r²SCAN+rVV10 relaxed the best, and the other functionals took its lowest structure, which they relaxed again on metals and left as it was elsewhere, so another form may be lower in them. Each value is for the lowest structure found in which the adsorbate stays whole, counted from the clean slab and the free adsorbate, and is negative for binding. A member that reacted in every start, or in effect in its lowest structure, is missing. Reactions weren't searched for and no barrier was calculated, so a member with no remark on a lower product may be only metastable too. Members can also differ in their cell, as each one's coverage shows, and unlike surfaces in their slab's thickness and in how fully they're ended. The methods beyond DFT are single points on r²SCAN+rVV10's structures. The RPA takes the whole slab and PBEsol's orbitals, and rSE adds renormalised single excitations. A CCSD(T)-corrected value is RPA+rSE's on the slab, or failing that r²SCAN+rVV10's, plus CCSD(T)'s difference from it on a capped cluster."], "members": [{"member": "AlMe3", "note": "0.9 per nm²; no bond to the surface; counted from the monomer, though its vapour can be largely dimers; in r²SCAN+rVV10 its class is unchecked against measurements; in CCSD(T) its class is unchecked against measurements", "CCSD(T)-corrected": -0.4, "RPA+rSE": -0.41, "RPA": -0.31, "r²SCAN+rVV10": -0.46, "rev-vdW-DF2": -0.4, "RPBE-D3": -0.41, "HSE06-D3": -0.49, "ωB97M-V": -0.51}, {"member": "AlMe2Cl", "note": "0.9 per nm²; no bond to the surface; counted from the monomer, though its vapour can be largely dimers; in r²SCAN+rVV10 its class is unchecked against measurements; in CCSD(T) its class is unchecked against measurements", "CCSD(T)-corrected": -0.42, "RPA+rSE": -0.43, "RPA": -0.32, "r²SCAN+rVV10": -0.48, "rev-vdW-DF2": -0.41, "RPBE-D3": -0.42, "HSE06-D3": -0.52, "ωB97M-V": -0.52}, {"member": "AlCl3", "note": "0.9 per nm²; Al partly bonded to the surface's C at 2.44 Å; counted from the monomer, though its vapour can be largely dimers; in r²SCAN+rVV10 its class is unchecked against measurements; in CCSD(T) its class is unchecked against measurements", "CCSD(T)-corrected": -0.51, "RPA+rSE": -0.52, "RPA": -0.39, "r²SCAN+rVV10": -0.6, "rev-vdW-DF2": -0.49, "RPBE-D3": -0.5, "HSE06-D3": -0.68, "ωB97M-V": -0.62}], "agreement": {"margin": 0.05, "all methods": {"on_each_member's_sign": {"agree": 3, "disagree": 0}, "on_each_pair's_order": {"agree": 2, "disagree": 0, "too_close_to_tell": 1}}, "RPA+rSE against CCSD(T)-corrected": {"on_each_member's_sign": {"agree": 3, "disagree": 0}, "on_each_pair's_order": {"agree": 2, "disagree": 0, "too_close_to_tell": 1}, "mean_difference": -0.01, "mean_absolute_difference_as_percent_of_the_mean_size": 2.3, "mean_absolute_difference_in_changes_between_members_as_percent_of_their_mean_size": 0.0}, "RPA against CCSD(T)-corrected": {"on_each_member's_sign": {"agree": 3, "disagree": 0}, "on_each_pair's_order": {"agree": 2, "disagree": 0, "too_close_to_tell": 1}, "mean_difference": 0.103, "mean_absolute_difference_as_percent_of_the_mean_size": 23.3, "mean_absolute_difference_in_changes_between_members_as_percent_of_their_mean_size": 27.3}, "r²SCAN+rVV10 against CCSD(T)-corrected": {"on_each_member's_sign": {"agree": 3, "disagree": 0}, "on_each_pair's_order": {"agree": 2, "disagree": 0, "too_close_to_tell": 1}, "mean_difference": -0.07, "mean_absolute_difference_as_percent_of_the_mean_size": 15.8, "mean_absolute_difference_in_changes_between_members_as_percent_of_their_mean_size": 27.3}, "rev-vdW-DF2 against CCSD(T)-corrected": {"on_each_member's_sign": {"agree": 3, "disagree": 0}, "on_each_pair's_order": {"agree": 2, "disagree": 0, "too_close_to_tell": 1}, "mean_difference": 0.01, "mean_absolute_difference_as_percent_of_the_mean_size": 2.3, "mean_absolute_difference_in_changes_between_members_as_percent_of_their_mean_size": 18.2}, "RPBE-D3 against CCSD(T)-corrected": {"on_each_member's_sign": {"agree": 3, "disagree": 0}, "on_each_pair's_order": {"agree": 2, "disagree": 0, "too_close_to_tell": 1}, "mean_difference": 0.0, "mean_absolute_difference_as_percent_of_the_mean_size": 1.5, "mean_absolute_difference_in_changes_between_members_as_percent_of_their_mean_size": 18.2}, "HSE06-D3 against CCSD(T)-corrected": {"on_each_member's_sign": {"agree": 3, "disagree": 0}, "on_each_pair's_order": {"agree": 2, "disagree": 0, "too_close_to_tell": 1}, "mean_difference": -0.12, "mean_absolute_difference_as_percent_of_the_mean_size": 27.1, "mean_absolute_difference_in_changes_between_members_as_percent_of_their_mean_size": 72.7}, "ωB97M-V against CCSD(T)-corrected": {"on_each_member's_sign": {"agree": 3, "disagree": 0}, "on_each_pair's_order": {"agree": 2, "disagree": 0, "too_close_to_tell": 1}, "mean_difference": -0.107, "mean_absolute_difference_as_percent_of_the_mean_size": 24.1, "mean_absolute_difference_in_changes_between_members_as_percent_of_their_mean_size": 9.1}}}]}